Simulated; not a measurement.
{"material": "C2/c Ta₂O₅(100) on Pnma GdAlO₃(001)", "family": "junctions of semiconductors and insulators", "design": {"substrate": "GdAlO3", "film": "Ta2O5", "fit": 1}, "method": "One abrupt interface between two stoichiometric slabs in vacuum, at 0 K, with the film strained to the substrate. Indices are on the axes of each space group's standard setting. Each crystal was relaxed beforehand in r²SCAN+rVV10 in VASP. The learned potential PET-MAD ranked its faces and endings, and with D3 chose the arrangement, and but for magnetic metals and some other magnets set the film's thinning and inner displacements and each slab's far face, which DFT holds as they are. r²SCAN+rVV10 in our DFT code (PAW, 480 eV, dipole correction) relaxed up to 6 Å on each side of the interface, and the same atoms of each slab alone, for up to three pairs of endings. The values are those of the pair with the highest work of separation less the cost of its two cuts, which is the potential's less what the bare slabs gain in DFT. Band edges are those of the unstrained bulk crystals in HSE06, plus any spin–orbit shift from r²SCAN in VASP, lined up by the atoms' potentials in each slab's middle, and followed to the interface along any field there.", "check_against_measurements": {"summary": "The valence offsets were compared with published measurements on 103 pairs, whatever face was measured, and the conduction offsets on 40, many of them derived from measured gaps. They were 0.91 and 0.93 eV off (root mean square). Half of the valence offsets were within 0.38 eV, but 19 missed by over 1 eV, and the worst by 3.9 eV. Sorted afterwards, those with a face that is said to be made neutral by a partly filled plane, or with a warning of a field, did no better than predicting no change, and those with a gap of over 6 eV were about 1.2 eV off. The work and the dipole are unchecked. About a fifth of the library was added after this comparison: most of its magnets, ordered alloys and semimetals, every crystal of over 24 atoms, and those with Pr, Nd or a noble gas.", "properties": {"valence offset": {"bar": "missed, with a mean error in a change of 0.92 eV, against a bar of 0.35 and 1.76 for predicting no change", "least_change_taken_as_resolved": "0.95 eV"}, "conduction offset": {"bar": "missed, with a mean error in a change of 0.70 eV, against a bar of 0.35 and 1.42 for predicting no change", "least_change_taken_as_resolved": "0.95 eV"}}}, "known_limit": "Where our DFT code holds a lanthanide's 4f shell in the core, it uses pslibrary's PAW files with an added f projector. That projector was set by agreement with VASP, so a repeat in VASP isn't wholly independent. Our DFT code often warns that a k-mesh, which is shifted off Γ, lacks the crystal's symmetry. For 107 bulk crystals with that warning, the HSE06 gaps were within 0.1 eV of VASP's. Its effect on the slabs is untested.", "warnings": ["The 4f electrons of Gd are held in the core, as for a trivalent atom, by pslibrary's PAW files with an added f projector that was set by agreement with VASP.", "This is the B form of Ta₂O₅, which is made under pressure, and not the form of usual films.", "Nothing tests how far the two crystals would react in time, or whether this interface could be grown. Other faces, endings or oxygen contents can give very different values."], "caution": "Some of these results are doubtful; see the notes after them.", "substrate": {"formula": "GdAlO3", "space_group": "Pnma", "lattice_lengths_A": [5.278, 7.403, 5.214], "face": "(001)", "cells_in_the_ending": 1, "outer_planes_before_relaxing": "O₂, O at 0.7 Å, Gd₂Al₂ at 1.1 Å, O at 1.5 Å", "on_the_relaxed_bare_face": "each element's outermost atom lies at a depth of 0.0 Å for O, 0.8 Å for Gd and 1.0 Å for Al", "hse06_gap_eV": 6.84, "r2scan_rvv10_gap_without_spin_orbit_coupling_eV": 5.81, "spin_orbit_coupling_included": true, "bare_ionisation_energy_eV": 7.66, "bare_electron_affinity_eV": 0.82}, "film": {"formula": "Ta2O5", "space_group": "C2/c", "lattice_lengths_A": [12.798, 4.838, 5.511], "face": "(100)", "cells_in_the_ending": 1, "outer_planes_before_relaxing": "O₂, Ta₂ at 0.8 Å, O₂ at 1.2 Å, O₂ at 2.5 Å", "on_the_relaxed_bare_face": "each element's outermost atom lies at a depth of 0.0 Å for O and 0.9 Å for Ta", "note": "The lattice lengths are the unstrained crystal's, and the bare levels the strained film's.", "hse06_gap_eV": 4.69, "r2scan_rvv10_gap_without_spin_orbit_coupling_eV": 3.68, "spin_orbit_coupling_included": true, "bare_ionisation_energy_eV": 8.88, "bare_electron_affinity_eV": 4.19}, "fit": "3 cells of Ta₂O₅(100) on 2 of GdAlO₃(001), with [001] along [100], in 78.1 Å² and 266 atoms; the film is strained by +2.0% and −4.2% in the plane and +0.8% along its normal", "values": {"valence_offset_eV": -0.31, "conduction_offset_eV": -2.46, "work_of_separation_J_per_m2": 1.31, "shortest_distance_across_A": 1.99, "interface_dipole_eV": 0.91, "alignment": "staggered (type II), with the lower conduction edge in Ta₂O₅ and the higher valence edge in GdAlO₃"}, "standard_errors": {}, "definitions": {"valence_offset_eV": "The film's valence edge less the substrate's.", "conduction_offset_eV": "The film's conduction edge less the substrate's.", "work_of_separation_J_per_m2": "The energy to part the interface into two relaxed slabs, with the film still strained.", "shortest_distance_across_A": "The shortest distance between an atom of the substrate and one of the film.", "interface_dipole_eV": "How far joining raises the film's levels against the substrate's, from where a common vacuum level puts them."}, "search": ["the learned potential PET-MAD, with D3's dispersion, relaxed 48 placings of 2 pairs of endings, and has a work of separation of 1.33 J/m² for this one", "GdAlO₃ ends, before relaxing and in one cell of its face, in O₂, O at 0.7 Å, Gd₂Al₂ at 1.1 Å, O at 1.5 Å", "Ta₂O₅ ends, before relaxing and in one cell of its face, in O₂, Ta₂ at 0.8 Å, O₂ at 1.2 Å, O₂ at 2.5 Å", "the potential has no spin, and was given Y in place of Gd"], "other_endings": ["in the same DFT with GdAlO₃ ending in O, O at 0.4 Å, O at 1.1 Å, Gd₂Al₂ at 1.5 Å (the cut goes through a plane of O₂, and leaves it partly filled, with O), which ranks 0.35 J/m² behind: valence offset +0.18 eV, conduction offset −1.97 eV, dipole +0.95 eV and work of separation 1.10 J/m², with a bare ionisation energy of 8.11 eV for GdAlO₃ and O–Al nearest across (its joined cell's furthest atom, of O, moved 1.35 Å; less sure, for a rearranged joined cell)"], "bonding": "shortest distance across 1.99 Å (O–Al, the film's atom first); contacts within 1.17 times their covalent radii and 0.7 Å of both atoms' shortest: O–Al 1.3 per nm² at 1.99 Å, Ta–O 3.8 per nm² at 2.01–2.10 Å, O–Gd 6.4 per nm² at 2.33–2.75 Å", "structure": {"cell_A": [[5.278, 0.0, 0.0], [0.0, 14.805, 0.0], [0.0, 0.0, 50.4]], "symbols": "O O O Gd Al Al Gd O O O O O O Gd Al Al Gd O O O O O O Gd Al Al Gd O O O O O O Gd Al Al Gd O O O O O O Gd Al Al Gd O O O O O O Gd Al Al Gd O O O O O O Gd Al Al Gd O O O O O O Gd Al Al Gd O O O O O O Gd Al Al Gd O O O O O O Gd Al Al Gd O O O O O O Gd Al Al Gd O O O O O O Gd Al Al Gd O O O O O O Gd Al Al Gd O O O O O O Gd Al Al Gd O O O O O Ta Ta O O O O O O Ta Ta O O O O Ta Ta O O O O O O Ta Ta O O O O Ta Ta O O O O O O Ta Ta O O O O Ta Ta O O O O O O Ta Ta O O O O Ta Ta O O O O O O Ta Ta O O O O Ta Ta O O O O O O Ta Ta O O O O Ta Ta O O O O O O Ta Ta O O O O Ta Ta O O O O O O Ta Ta O O O O Ta Ta O O O O O O Ta Ta O O", "substrate_atoms": 140, "positions_from_the_learned_potential_A": [[1.69, 3.58, 6.94], [1.69, 0.13, 6.94], [5.28, 5.55, 7.48], [2.72, 1.85, 7.78], [0.14, 14.76, 7.91], [0.14, 3.75, 7.91], [2.41, 5.55, 7.74], [5.06, 1.85, 7.99], [3.75, 3.98, 8.87], [3.76, 7.12, 8.87], [1.06, 3.98, 9.46], [1.07, 7.12, 9.46], [2.49, 1.85, 9.99], [4.99, 5.55, 10.35], [2.64, 0.0, 10.42], [2.64, 3.7, 10.42], [0.23, 1.85, 10.49], [2.77, 5.55, 10.84], [4.16, 3.37, 11.51], [4.16, 0.33, 11.51], [1.55, 3.38, 11.95], [1.55, 0.32, 11.95], [0.08, 5.55, 12.62], [2.85, 1.85, 12.96], [0.0, 0.0, 13.01], [0.0, 3.7, 13.01], [2.42, 5.55, 13.06], [5.2, 1.85, 13.41], [3.77, 4.0, 14.13], [3.77, 7.1, 14.13], [1.13, 4.0, 14.5], [1.13, 7.1, 14.5], [2.56, 1.85, 15.22], [5.06, 5.55, 15.57], [2.64, 0.0, 15.62], [2.64, 3.7, 15.62], [0.22, 1.85, 15.67], [2.72, 5.55, 16.02], [4.15, 3.4, 16.74], [4.15, 0.3, 16.74], [1.51, 3.4, 17.11], [1.51, 0.3, 17.11], [0.08, 5.55, 17.83], [2.85, 1.85, 18.18], [0.0, 0.0, 18.23], [0.0, 3.7, 18.23], [2.42, 5.55, 18.28], [5.2, 1.85, 18.62], [3.72, 4.02, 19.27], [3.73, 7.08, 19.3], [1.12, 4.01, 19.76], [1.11, 7.07, 19.74], [2.54, 1.85, 20.43], [5.04, 5.53, 20.77], [2.69, 0.01, 20.86], [2.66, 3.68, 20.86], [0.27, 1.78, 20.92], [2.76, 5.52, 21.26], [4.3, 3.48, 21.73], [4.26, 0.18, 21.88], [1.6, 3.41, 22.55], [1.6, 0.3, 22.41], [0.09, 5.6, 23.21], [2.74, 1.69, 23.87], [0.02, 14.78, 23.47], [5.17, 3.63, 23.29], [2.5, 5.6, 23.5], [5.09, 1.83, 23.76], [3.69, 3.82, 24.32], [3.68, 7.6, 24.55], [1.69, 10.98, 6.94], [1.69, 7.53, 6.94], [5.28, 12.96, 7.48], [2.72, 9.26, 7.78], [0.14, 7.35, 7.91], [0.14, 11.15, 7.91], [2.41, 12.96, 7.74], [5.06, 9.25, 7.99], [3.75, 11.38, 8.87], [3.76, 14.53, 8.87], [1.06, 11.38, 9.46], [1.07, 14.52, 9.46], [2.49, 9.25, 9.99], [4.99, 12.95, 10.35], [2.64, 7.4, 10.42], [2.64, 11.1, 10.42], [0.23, 9.25, 10.49], [2.77, 12.95, 10.84], [4.16, 10.77, 11.51], [4.16, 7.73, 11.51], [1.55, 10.78, 11.95], [1.55, 7.72, 11.95], [0.08, 12.95, 12.62], [2.85, 9.25, 12.96], [0.0, 7.4, 13.01], [0.0, 11.1, 13.01], [2.42, 12.95, 13.06], [5.2, 9.25, 13.41], [3.77, 11.4, 14.13], [3.77, 14.51, 14.13], [1.13, 11.4, 14.5], [1.13, 14.51, 14.5], [2.56, 9.25, 15.22], [5.06, 12.95, 15.57], [2.64, 7.4, 15.62], [2.64, 11.1, 15.62], [0.22, 9.25, 15.67], [2.72, 12.95, 16.02], [4.15, 10.8, 16.74], [4.15, 7.7, 16.74], [1.51, 10.8, 17.11], [1.51, 7.7, 17.11], [0.08, 12.95, 17.83], [2.85, 9.25, 18.18], [0.0, 7.4, 18.23], [0.0, 11.1, 18.23], [2.42, 12.95, 18.28], [5.2, 9.25, 18.62], [3.69, 11.4, 19.2], [3.74, 14.52, 19.3], [1.12, 11.43, 19.68], [1.12, 14.51, 19.75], [2.5, 9.22, 20.39], [5.05, 12.97, 20.74], [2.64, 7.38, 20.83], [2.65, 11.1, 20.74], [0.28, 9.22, 20.85], [2.78, 12.96, 21.17], [4.27, 10.84, 21.56], [4.2, 7.64, 21.81], [1.54, 10.87, 22.24], [1.58, 7.58, 22.44], [0.23, 12.89, 23.08], [2.56, 9.38, 23.58], [5.13, 7.52, 23.32], [5.11, 11.06, 23.12], [2.43, 12.9, 23.38], [0.17, 9.31, 23.55], [3.6, 11.25, 24.0], [3.76, 14.28, 24.48], [4.33, 0.11, 43.46], [1.69, 4.61, 43.46], [2.83, 1.0, 42.66], [0.19, 3.71, 42.66], [1.26, 2.13, 42.74], [3.9, 2.59, 42.74], [0.31, 4.26, 40.85], [2.95, 0.45, 40.86], [2.24, 2.69, 39.5], [4.88, 2.02, 39.49], [0.69, 3.61, 39.11], [3.33, 1.1, 39.12], [4.22, 4.45, 38.3], [1.59, 0.26, 38.3], [0.6, 2.74, 37.17], [3.24, 1.98, 37.18], [4.14, 3.58, 36.36], [1.51, 1.16, 36.35], [2.61, 4.51, 35.97], [5.25, 0.21, 35.98], [1.88, 1.84, 34.61], [4.48, 2.87, 34.62], [3.74, 0.2, 33.25], [1.09, 4.51, 33.25], [2.21, 1.13, 32.86], [4.84, 3.55, 32.87], [0.46, 1.98, 32.05], [3.11, 2.73, 32.05], [2.13, 0.28, 30.89], [4.73, 4.44, 30.93], [0.41, 1.12, 30.1], [3.03, 3.63, 30.05], [4.13, 2.04, 29.67], [1.45, 2.73, 29.81], [3.16, 4.2, 28.23], [0.96, 0.66, 28.29], [5.1, 2.97, 26.64], [2.28, 2.37, 25.99], [3.5, 3.93, 26.34], [0.67, 1.28, 26.53], [1.86, 5.04, 25.61], [4.19, 0.63, 26.57], [4.33, 5.05, 43.46], [1.69, 9.54, 43.46], [2.83, 5.94, 42.66], [0.19, 8.65, 42.66], [1.26, 7.07, 42.74], [3.9, 7.52, 42.74], [0.31, 9.2, 40.85], [2.95, 5.39, 40.86], [2.24, 7.63, 39.5], [4.88, 6.95, 39.49], [0.69, 8.54, 39.11], [3.33, 6.04, 39.12], [4.22, 9.38, 38.3], [1.59, 5.2, 38.3], [0.6, 7.67, 37.17], [3.24, 6.92, 37.18], [4.14, 8.51, 36.36], [1.51, 6.1, 36.35], [2.61, 9.45, 35.97], [5.25, 5.14, 35.98], [1.88, 6.77, 34.61], [4.48, 7.81, 34.62], [3.74, 5.14, 33.25], [1.09, 9.45, 33.25], [2.21, 6.07, 32.86], [4.84, 8.49, 32.87], [0.46, 6.91, 32.05], [3.11, 7.66, 32.05], [2.14, 5.22, 30.92], [4.77, 9.37, 30.92], [0.36, 6.06, 30.23], [3.02, 8.56, 30.07], [4.1, 6.96, 29.73], [1.47, 7.62, 29.7], [3.48, 9.21, 28.35], [0.68, 5.22, 28.54], [0.12, 7.78, 26.83], [2.58, 7.06, 27.09], [3.66, 8.48, 26.55], [0.91, 6.07, 26.91], [2.15, 9.61, 25.81], [4.55, 5.49, 26.11], [4.33, 9.98, 43.46], [1.69, 14.48, 43.46], [2.83, 10.87, 42.66], [0.19, 13.58, 42.66], [1.26, 12.0, 42.74], [3.9, 12.46, 42.74], [0.31, 14.13, 40.85], [2.95, 10.32, 40.86], [2.24, 12.56, 39.5], [4.88, 11.89, 39.49], [0.69, 13.48, 39.11], [3.33, 10.97, 39.12], [4.22, 14.32, 38.3], [1.59, 10.13, 38.3], [0.6, 12.61, 37.17], [3.24, 11.85, 37.18], [4.14, 13.45, 36.36], [1.51, 11.03, 36.35], [2.61, 14.38, 35.97], [5.25, 10.08, 35.98], [1.88, 11.71, 34.61], [4.48, 12.74, 34.62], [3.74, 10.07, 33.25], [1.09, 14.38, 33.25], [2.21, 11.0, 32.86], [4.84, 13.42, 32.87], [0.46, 11.85, 32.05], [3.11, 12.6, 32.05], [2.13, 10.13, 30.93], [4.75, 14.33, 30.86], [0.37, 10.99, 30.18], [3.01, 13.47, 30.07], [4.08, 11.85, 29.73], [1.41, 12.6, 29.81], [3.19, 13.88, 28.25], [0.97, 10.43, 28.42], [5.14, 12.61, 26.7], [2.24, 12.37, 25.97], [3.66, 13.6, 26.39], [0.99, 10.94, 26.66], [1.19, 0.11, 25.08], [4.77, 10.12, 26.05]], "relaxed_positions_A": [[1.69, 3.58, 6.94], [1.69, 0.13, 6.94], [5.28, 5.55, 7.48], [2.72, 1.85, 7.78], [0.14, 14.76, 7.91], [0.14, 3.75, 7.91], [2.41, 5.55, 7.74], [5.06, 1.85, 7.99], [3.75, 3.98, 8.87], [3.76, 7.12, 8.87], [1.06, 3.98, 9.46], [1.07, 7.12, 9.46], [2.49, 1.85, 9.99], [4.99, 5.55, 10.35], [2.64, 0.0, 10.42], [2.64, 3.7, 10.42], [0.23, 1.85, 10.49], [2.77, 5.55, 10.84], [4.16, 3.37, 11.51], [4.16, 0.33, 11.51], [1.55, 3.38, 11.95], [1.55, 0.32, 11.95], [0.08, 5.55, 12.62], [2.85, 1.85, 12.96], [0.0, 0.0, 13.01], [0.0, 3.7, 13.01], [2.42, 5.55, 13.06], [5.2, 1.85, 13.41], [3.77, 4.0, 14.13], [3.77, 7.1, 14.13], [1.13, 4.0, 14.5], [1.13, 7.1, 14.5], [2.56, 1.85, 15.22], [5.06, 5.55, 15.57], [2.64, 0.0, 15.62], [2.64, 3.7, 15.62], [0.22, 1.85, 15.67], [2.72, 5.55, 16.02], [4.15, 3.4, 16.74], [4.15, 0.3, 16.74], [1.51, 3.4, 17.11], [1.51, 0.3, 17.11], [0.08, 5.55, 17.83], [2.85, 1.85, 18.18], [0.0, 0.0, 18.23], [0.0, 3.7, 18.23], [2.42, 5.55, 18.28], [5.2, 1.85, 18.62], [3.75, 4.0, 19.32], [3.77, 7.1, 19.36], [1.13, 3.98, 19.77], [1.13, 7.09, 19.73], [2.56, 1.86, 20.49], [5.07, 5.53, 20.81], [2.67, 0.02, 20.88], [2.66, 3.68, 20.87], [0.22, 1.78, 20.91], [2.72, 5.52, 21.24], [4.26, 3.49, 21.83], [4.19, 0.19, 22.0], [1.59, 3.44, 22.59], [1.54, 0.29, 22.41], [0.05, 5.6, 23.28], [2.75, 1.68, 23.87], [0.02, 14.78, 23.54], [5.18, 3.63, 23.36], [2.55, 5.58, 23.52], [5.15, 1.83, 23.87], [3.7, 3.79, 24.4], [3.7, 7.6, 24.63], [1.69, 10.98, 6.94], [1.69, 7.53, 6.94], [5.28, 12.96, 7.48], [2.72, 9.26, 7.78], [0.14, 7.35, 7.91], [0.14, 11.15, 7.91], [2.41, 12.96, 7.74], [5.06, 9.25, 7.99], [3.75, 11.38, 8.87], [3.76, 14.53, 8.87], [1.06, 11.38, 9.46], [1.07, 14.52, 9.46], [2.49, 9.25, 9.99], [4.99, 12.95, 10.35], [2.64, 7.4, 10.42], [2.64, 11.1, 10.42], [0.23, 9.25, 10.49], [2.77, 12.95, 10.84], [4.16, 10.77, 11.51], [4.16, 7.73, 11.51], [1.55, 10.78, 11.95], [1.55, 7.72, 11.95], [0.08, 12.95, 12.62], [2.85, 9.25, 12.96], [0.0, 7.4, 13.01], [0.0, 11.1, 13.01], [2.42, 12.95, 13.06], [5.2, 9.25, 13.41], [3.77, 11.4, 14.13], [3.77, 14.51, 14.13], [1.13, 11.4, 14.5], [1.13, 14.51, 14.5], [2.56, 9.25, 15.22], [5.06, 12.95, 15.57], [2.64, 7.4, 15.62], [2.64, 11.1, 15.62], [0.22, 9.25, 15.67], [2.72, 12.95, 16.02], [4.15, 10.8, 16.74], [4.15, 7.7, 16.74], [1.51, 10.8, 17.11], [1.51, 7.7, 17.11], [0.08, 12.95, 17.83], [2.85, 9.25, 18.18], [0.0, 7.4, 18.23], [0.0, 11.1, 18.23], [2.42, 12.95, 18.28], [5.2, 9.25, 18.62], [3.72, 11.39, 19.25], [3.78, 14.54, 19.35], [1.12, 11.4, 19.69], [1.14, 14.54, 19.74], [2.51, 9.22, 20.46], [5.08, 12.97, 20.78], [2.63, 7.37, 20.85], [2.63, 11.11, 20.76], [0.23, 9.21, 20.86], [2.74, 12.97, 21.15], [4.22, 10.85, 21.66], [4.11, 7.64, 21.92], [1.5, 10.92, 22.26], [1.51, 7.54, 22.42], [0.2, 12.9, 23.15], [2.61, 9.37, 23.53], [5.14, 7.51, 23.37], [5.11, 11.07, 23.19], [2.45, 12.92, 23.39], [0.18, 9.3, 23.59], [3.61, 11.25, 24.1], [3.79, 14.28, 24.57], [4.32, 0.1, 43.51], [1.68, 4.59, 43.52], [2.82, 0.99, 42.72], [0.18, 3.7, 42.72], [1.25, 2.12, 42.8], [3.89, 2.57, 42.8], [0.29, 4.25, 40.91], [2.93, 0.44, 40.91], [2.23, 2.68, 39.56], [4.87, 2.0, 39.55], [0.68, 3.6, 39.17], [3.31, 1.09, 39.17], [4.21, 4.43, 38.36], [1.58, 0.25, 38.35], [0.59, 2.72, 37.23], [3.23, 1.97, 37.23], [4.13, 3.57, 36.41], [1.5, 1.15, 36.41], [2.59, 4.5, 36.03], [5.24, 0.19, 36.03], [1.86, 1.83, 34.67], [4.47, 2.86, 34.67], [3.73, 0.19, 33.31], [1.08, 4.5, 33.3], [2.2, 1.12, 32.92], [4.82, 3.54, 32.93], [0.45, 1.97, 32.11], [3.1, 2.72, 32.1], [2.13, 0.27, 30.95], [4.74, 4.43, 30.99], [0.41, 1.11, 30.14], [3.04, 3.63, 30.1], [4.13, 2.03, 29.73], [1.46, 2.72, 29.88], [3.17, 4.2, 28.3], [0.96, 0.63, 28.35], [5.1, 2.96, 26.7], [2.3, 2.35, 26.07], [3.51, 3.91, 26.4], [0.67, 1.26, 26.57], [1.85, 5.02, 25.67], [4.21, 0.61, 26.65], [4.32, 5.04, 43.51], [1.68, 9.53, 43.52], [2.82, 5.93, 42.72], [0.18, 8.64, 42.72], [1.25, 7.06, 42.8], [3.89, 7.51, 42.8], [0.29, 9.18, 40.91], [2.93, 5.37, 40.91], [2.23, 7.62, 39.56], [4.87, 6.94, 39.55], [0.68, 8.53, 39.17], [3.31, 6.03, 39.17], [4.21, 9.37, 38.36], [1.58, 5.18, 38.35], [0.59, 7.66, 37.23], [3.23, 6.91, 37.23], [4.13, 8.5, 36.41], [1.5, 6.08, 36.41], [2.59, 9.43, 36.03], [5.24, 5.13, 36.03], [1.86, 6.76, 34.67], [4.47, 7.8, 34.67], [3.73, 5.12, 33.31], [1.08, 9.43, 33.3], [2.2, 6.06, 32.92], [4.82, 8.47, 32.93], [0.45, 6.9, 32.11], [3.1, 7.65, 32.1], [2.14, 5.21, 30.99], [4.77, 9.35, 30.98], [0.37, 6.05, 30.27], [3.03, 8.56, 30.1], [4.11, 6.95, 29.79], [1.48, 7.6, 29.76], [3.47, 9.2, 28.39], [0.68, 5.18, 28.6], [0.12, 7.76, 26.91], [2.57, 7.04, 27.16], [3.66, 8.44, 26.55], [0.91, 6.05, 26.97], [2.15, 9.58, 25.84], [4.54, 5.49, 26.18], [4.32, 9.97, 43.51], [1.68, 14.46, 43.52], [2.82, 10.86, 42.72], [0.18, 13.57, 42.72], [1.25, 11.99, 42.8], [3.89, 12.44, 42.8], [0.29, 14.12, 40.91], [2.93, 10.31, 40.91], [2.23, 12.55, 39.56], [4.87, 11.88, 39.55], [0.68, 13.47, 39.17], [3.31, 10.96, 39.17], [4.21, 14.3, 38.36], [1.58, 10.12, 38.35], [0.59, 12.59, 37.23], [3.23, 11.84, 37.23], [4.13, 13.44, 36.41], [1.5, 11.02, 36.41], [2.59, 14.37, 36.03], [5.24, 10.06, 36.03], [1.86, 11.7, 34.67], [4.47, 12.73, 34.67], [3.73, 10.06, 33.31], [1.08, 14.37, 33.3], [2.2, 10.99, 32.92], [4.82, 13.41, 32.93], [0.45, 11.84, 32.11], [3.1, 12.59, 32.1], [2.13, 10.12, 30.99], [4.76, 14.31, 30.93], [0.38, 10.98, 30.22], [3.02, 13.47, 30.12], [4.09, 11.84, 29.79], [1.42, 12.58, 29.86], [3.21, 13.89, 28.32], [0.96, 10.37, 28.48], [5.12, 12.56, 26.78], [2.23, 12.34, 26.07], [3.65, 13.57, 26.44], [0.99, 10.9, 26.71], [1.21, 0.08, 25.12], [4.77, 10.09, 26.1]], "largest_force_eV_per_A": 0.035}, "notes_on_the_results": {"warnings": ["The joined cell has rearranged, moving an atom of O in Ta₂O₅ by 1.2 Å, and another search could end elsewhere.", "The crystals have begun to react or mix, and the values include that. These atoms have lost at least half of their shortest bonds to their own crystal, and are bonded to the other: 1 O of Ta₂O₅ (from Ta to Al)."]}, "run_times": ["structure search with the learned potential PET-MAD and D3 (266 atoms): 927 s on 16 vCPUs (AMD EPYC).", "r²SCAN+rVV10 potentials and edges of a bulk crystal in our DFT code (20 atoms): 5 s on 16 vCPUs (AMD EPYC).", "HSE06 band edges of a bulk crystal in our DFT code (20 atoms): 28 s on 16 vCPUs (AMD EPYC).", "r²SCAN+rVV10 potentials and edges of a bulk crystal in our DFT code (14 atoms): 9 s on 16 vCPUs (Intel Xeon).", "HSE06 band edges of a bulk crystal in our DFT code (14 atoms): 10 s on 16 vCPUs (AMD EPYC).", "r²SCAN+rVV10 relaxation of a slab in our DFT code, 7 runs (140 to 266 atoms): 709 to 6,293 s each on 16 vCPUs (AMD EPYC, Intel Xeon).", "r²SCAN+rVV10 single point of a slab in our DFT code, 4 runs (140 to 266 atoms): 221 to 919 s each on 16 vCPUs (AMD EPYC, Intel Xeon).", "r²SCAN+rVV10 relaxation of a slab in our DFT code (126 atoms): 92 s on 16 vCPUs (AMD EPYC).", "r²SCAN+rVV10 single point of a slab in our DFT code (126 atoms): 142 s on 16 vCPUs (Intel Xeon)."]}